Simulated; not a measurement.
{"material": "Fd-3m TiW(100) [bcc (100)] on Pnma Ca₂Sn(100)", "family": "metals on semiconductors and insulators", "design": {"substrate": "Ca2Sn", "film": "TiW", "fit": 1}, "method": "One abrupt interface between two stoichiometric slabs in vacuum, at 0 K, with the film strained to the substrate. Indices are on the axes of each space group's standard setting. Each crystal was relaxed beforehand in r²SCAN+rVV10 in VASP. The learned potential PET-MAD ranked its faces and endings, and with D3 chose the arrangement, and but for magnetic metals and some other magnets set the film's thinning and inner displacements and each slab's far face, which DFT holds as they are. r²SCAN+rVV10 in our DFT code (PAW, 480 eV, dipole correction) relaxed up to 6 Å on each side of the interface, and the same atoms of each slab alone, for up to three pairs of endings. The values are those of the pair with the highest work of separation less the cost of its two cuts, which is the potential's less what the bare slabs gain in DFT. Band edges are those of the unstrained bulk crystals in HSE06, plus any spin–orbit shift from r²SCAN in VASP, lined up by the atoms' potentials in each slab's middle, and followed to the interface along any field there.", "check_against_measurements": {"summary": "The barriers were compared with published measurements on 249 pairs, whatever face was measured and with a pair's two barriers related by its measured gap, and were 0.45 eV off for electrons and 0.53 for holes (root mean square), with the largest misses on wide gaps. Their differences between two substrates under one metal beat predicting none, though for electrons only narrowly without the gaps of over 5 eV, but those between two metals on one substrate didn't: they were 0.44 eV off against 0.38, though 70% of those measured at 0.2 eV or more had the right sign. The works were compared with those of 62 pairs, mostly from liquid drops on ceramics or glass and then raised by 28% (the median by which the solid metals' calculated surface energies exceed their liquids' measured surface tensions), and were 0.76 J/m² too high on average, most of all on nitrides, SiC and diamond, and their differences were worse than predicting none (1.04 against 0.54 J/m²). The dipole is unchecked. Where two metals' barriers were calculated to differ by 0.65 eV or more, the measured difference was typically a third of that, so a ranking of metals is the calculation's, and may not hold in real contacts. The 25 electron barriers that were calculated at 0.6 eV or less, with 1.5 eV or more for holes, were 0.5 eV too low on average. About a fifth of the library was added after this comparison: most of its magnets, ordered alloys and semimetals, every crystal of over 24 atoms, and those with Pr, Nd or a noble gas. Eleven electron barriers with those metals, seven of them Cr's, were then 0.77 eV off, or 0.43 without Cr on BN, which was 2.2 eV too low. Three more were stopped unfinished.", "properties": {"electron barrier": {"bar": "missed, with an error in a change of substrate of 0.63 eV, against a bar of 0.40 and 1.31 for predicting no change", "least_change_taken_as_resolved": "0.65 eV"}, "hole barrier": {"bar": "missed, with an error in a change of substrate of 0.80 eV, against a bar of 0.40 and 1.71 for predicting no change", "least_change_taken_as_resolved": "0.8 eV"}}, "failed": {"a barrier's change between two metals on one substrate": "an error of 0.44 eV, against a bar of 0.40 and 0.38 for predicting no change", "work of separation": "an error in a change of 1.04 J/m², against a bar of 0.45 and 0.54 for predicting no change"}}, "known_limit": "Against measurements of liquid metals on crystals with a gap, this method's works of separation did worse than predicting no change. They are those of ideal, clean faces, and can be many times the measured ones, above all on diamond, SiC and nitrides.", "warnings": ["TiW is a small ordered cell, which stands for a crystal whose mixed atoms are usually disordered.", "Nothing tests how far the two crystals would react in time, or whether this interface could be grown. Other faces, endings or oxygen contents can give very different values."], "caution": "Some of these results are doubtful; see the notes after them.", "substrate": {"formula": "Ca2Sn", "space_group": "Pnma", "lattice_lengths_A": [7.907, 5.04, 9.531], "face": "(100)", "cells_in_the_ending": 1, "outer_planes_before_relaxing": "Ca, Ca at 1.1 Å, Sn₂ at 1.8 Å, Ca at 2.5 Å", "on_the_relaxed_bare_face": "each element's outermost atom lies at a depth of 0.0 Å for Ca and 1.1 Å for Sn", "hse06_gap_eV": 0.38, "r2scan_rvv10_gap_without_spin_orbit_coupling_eV": 0.31, "spin_orbit_coupling_included": true, "bare_ionisation_energy_eV": 2.44, "bare_electron_affinity_eV": 2.06}, "film": {"formula": "TiW", "space_group": "Fd-3m", "lattice_lengths_A": [6.341, 6.341, 6.341], "face": "(100)", "cells_in_the_ending": 1, "outer_planes_before_relaxing": "TiW, TiW at 1.6 Å", "on_the_relaxed_bare_face": "each element's outermost atom lies at a depth of 0.0 Å for Ti and 0.2 Å for W", "note": "The lattice lengths are the unstrained crystal's, and the bare levels the strained film's.", "bare_work_function_eV": 4.01}, "fit": "5 cells of TiW(100) on 2 of Ca₂Sn(100), with [031] along [001], in 96.1 Å² and 152 atoms; the film is strained by +0.5% and −4.9% in the plane and +2.9% along its normal", "values": {"electron_barrier_eV": 0.02, "hole_barrier_eV": 0.36, "work_of_separation_J_per_m2": 1.64, "shortest_distance_across_A": 2.72, "interface_dipole_eV": 1.92}, "standard_errors": {"electron_barrier_eV": 0.2, "hole_barrier_eV": 0.2, "interface_dipole_eV": 0.2}, "definitions": {"electron_barrier_eV": "The substrate's conduction edge less the Fermi level.", "hole_barrier_eV": "The Fermi level less the substrate's valence edge.", "work_of_separation_J_per_m2": "The energy to part the interface into two relaxed slabs, with the film still strained.", "shortest_distance_across_A": "The shortest distance between an atom of the substrate and one of the film.", "interface_dipole_eV": "How far joining raises the film's levels against the substrate's, from where a common vacuum level puts them.", "standard_errors": "Rough allowances for tied endings, a field in a slab, charge in r²SCAN's bands or a semimetal's gap on the k-mesh. They aren't statistical, and leave out the method's own error."}, "search": ["the learned potential PET-MAD, with D3's dispersion, relaxed 32 placings, and has a work of separation of 1.73 J/m² for this one", "Ca₂Sn ends, before relaxing and in one cell of its face, in Ca, Ca at 1.1 Å, Sn₂ at 1.8 Å, Ca at 2.5 Å", "TiW ends, before relaxing and in one cell of its face, in TiW, TiW at 1.6 Å", "TiW's indices are on its ordered cell's axes, and its (100) is the (100) face of its parent bcc"], "other_endings": [], "bonding": "shortest distance across 2.72 Å (W–Ca, the film's atom first); contacts within 1.17 times their covalent radii and 0.7 Å of both atoms' shortest: W–Ca 9.4 per nm² at 2.72–3.56 Å, Ti–Ca 10.4 per nm² at 2.84–3.65 Å, W–Sn 5.2 per nm² at 2.93–3.24 Å, Ti–Sn 6.2 per nm² at 3.02–3.31 Å", "structure": {"cell_A": [[0.0, 9.531, 0.0], [-10.081, 0.0, 0.0], [0.0, 0.0, 50.4]], "symbols": "Ca Ca Sn Sn Ca Ca Ca Ca Sn Sn Ca Ca Ca Ca Sn Sn Ca Ca Ca Ca Sn Sn Ca Ca Ca Ca Sn Sn Ca Ca Ca Ca Sn Sn Ca Ca Ca Ca Sn Sn Ca Ca Ca Ca Sn Sn Ca Ca Ca Ca Sn Sn Ca Ca Ca Ca Sn Sn Ca Ca Ca Ca Sn Sn Ca Ca Ca Ca Sn Sn Ca Ca Ti W Ti W Ti W Ti W Ti W Ti W Ti W Ti W Ti W Ti W Ti W Ti W Ti W Ti W Ti W Ti W Ti W Ti W Ti W Ti W Ti W Ti W Ti W Ti W Ti W Ti W Ti W Ti W Ti W Ti W Ti W Ti W Ti W Ti W Ti W Ti W Ti W Ti W Ti W Ti W", "substrate_atoms": 72, "positions_from_the_learned_potential_A": [[-3.78, 7.79, 7.52], [-3.78, 4.0, 8.01], [-1.26, 5.95, 8.65], [-3.78, 1.11, 9.07], [-1.26, 9.01, 9.76], [-1.25, 3.03, 10.65], [-3.78, 6.54, 11.11], [-3.78, 0.69, 12.21], [-1.26, 8.49, 12.91], [-3.78, 3.72, 12.92], [-1.26, 5.44, 13.65], [-1.26, 1.75, 14.71], [-3.78, 7.78, 15.07], [-3.78, 4.09, 16.13], [-1.26, 5.81, 16.87], [-3.78, 1.04, 16.87], [-1.26, 8.85, 17.6], [-1.26, 3.01, 18.67], [-3.78, 6.52, 19.03], [-3.78, 0.68, 20.09], [-1.26, 8.49, 20.82], [-3.78, 3.72, 20.83], [-1.26, 5.44, 21.56], [-1.26, 1.75, 22.62], [-3.78, 7.78, 22.98], [-3.78, 4.09, 24.04], [-1.26, 5.81, 24.77], [-3.78, 1.04, 24.78], [-1.29, 8.79, 25.71], [-1.36, 2.89, 26.26], [-4.12, 6.29, 26.93], [-3.67, 0.16, 28.45], [-0.8, 8.58, 29.21], [-3.7, 3.43, 28.56], [-1.35, 5.58, 28.8], [-1.04, 2.24, 29.66], [-8.82, 7.79, 7.52], [-8.82, 4.0, 8.01], [-6.3, 5.95, 8.65], [-8.82, 1.11, 9.07], [-6.3, 9.01, 9.76], [-6.3, 3.03, 10.65], [-8.82, 6.54, 11.11], [-8.82, 0.69, 12.21], [-6.3, 8.49, 12.91], [-8.82, 3.72, 12.92], [-6.3, 5.44, 13.65], [-6.3, 1.75, 14.71], [-8.82, 7.78, 15.07], [-8.82, 4.09, 16.13], [-6.3, 5.81, 16.87], [-8.82, 1.04, 16.87], [-6.3, 8.85, 17.6], [-6.3, 3.01, 18.67], [-8.82, 6.52, 19.03], [-8.82, 0.68, 20.09], [-6.3, 8.49, 20.82], [-8.82, 3.72, 20.83], [-6.3, 5.44, 21.56], [-6.3, 1.75, 22.62], [-8.82, 7.78, 22.98], [-8.82, 4.09, 24.04], [-6.3, 5.81, 24.77], [-8.82, 1.04, 24.78], [-6.25, 8.9, 25.55], [-6.21, 3.03, 26.42], [-8.54, 6.5, 26.94], [-8.76, 0.77, 27.83], [-6.51, 8.24, 28.78], [-8.58, 3.93, 28.83], [-5.59, 5.4, 30.1], [-6.3, 1.82, 29.63], [-7.56, 7.66, 42.88], [-6.54, 0.99, 42.62], [-5.54, 8.61, 41.22], [-8.56, 0.04, 41.21], [-6.55, 0.99, 39.61], [-7.56, 7.66, 39.58], [-8.57, 0.04, 37.97], [-5.54, 8.62, 37.96], [-7.56, 7.69, 36.35], [-6.54, 1.0, 36.33], [-5.56, 8.62, 34.68], [-8.52, 0.06, 34.7], [-6.52, 1.03, 32.92], [-7.55, 7.68, 33.02], [-8.65, 9.45, 31.33], [-5.57, 8.6, 31.54], [-3.53, 0.04, 42.88], [-2.51, 2.9, 42.62], [-1.51, 0.99, 41.22], [-4.53, 1.94, 41.21], [-2.52, 2.9, 39.61], [-3.53, 0.04, 39.58], [-4.54, 1.94, 37.97], [-1.51, 0.99, 37.96], [-3.54, 0.05, 36.35], [-2.52, 2.89, 36.36], [-1.51, 1.01, 34.74], [-4.52, 1.95, 34.67], [-2.38, 2.88, 33.08], [-3.55, 9.5, 33.14], [-4.07, 1.94, 31.45], [-1.51, 0.53, 31.71], [-5.54, 3.85, 42.88], [-4.52, 6.71, 42.62], [-3.52, 4.8, 41.22], [-6.55, 5.76, 41.21], [-4.53, 6.71, 39.61], [-5.54, 3.85, 39.58], [-6.55, 5.76, 37.97], [-3.53, 4.8, 37.96], [-5.53, 3.82, 36.34], [-4.56, 6.7, 36.36], [-3.55, 4.77, 34.72], [-6.54, 5.75, 34.75], [-4.62, 6.6, 33.03], [-5.49, 3.83, 33.0], [-8.2, 6.42, 30.48], [-3.1, 4.74, 31.53], [-1.51, 5.75, 42.88], [-0.49, 8.62, 42.62], [-9.57, 6.71, 41.22], [-2.52, 7.66, 41.21], [-0.5, 8.62, 39.61], [-1.51, 5.76, 39.58], [-2.52, 7.66, 37.97], [-9.57, 6.71, 37.96], [-1.51, 5.75, 36.37], [-0.5, 8.62, 36.37], [-9.55, 6.72, 34.77], [-2.61, 7.65, 34.8], [-0.53, 8.6, 33.34], [-1.57, 5.77, 33.29], [-2.73, 7.59, 31.31], [-0.06, 7.0, 31.54], [-9.58, 1.94, 42.88], [-8.56, 4.8, 42.62], [-7.56, 2.89, 41.22], [-0.5, 3.85, 41.21], [-8.57, 4.8, 39.61], [-9.57, 1.94, 39.58], [-0.5, 3.85, 37.97], [-7.56, 2.9, 37.96], [-9.55, 1.94, 36.34], [-8.55, 4.81, 36.35], [-7.53, 2.91, 34.65], [-0.47, 3.84, 34.75], [-8.49, 4.97, 33.08], [-9.59, 1.95, 33.06], [-0.27, 4.24, 31.52], [-7.77, 3.1, 31.65]], "relaxed_positions_A": [[-3.78, 7.79, 7.52], [-3.78, 4.0, 8.01], [-1.26, 5.95, 8.65], [-3.78, 1.11, 9.07], [-1.26, 9.01, 9.76], [-1.25, 3.03, 10.65], [-3.78, 6.54, 11.11], [-3.78, 0.69, 12.21], [-1.26, 8.49, 12.91], [-3.78, 3.72, 12.92], [-1.26, 5.44, 13.65], [-1.26, 1.75, 14.71], [-3.78, 7.78, 15.07], [-3.78, 4.09, 16.13], [-1.26, 5.81, 16.87], [-3.78, 1.04, 16.87], [-1.26, 8.85, 17.6], [-1.26, 3.01, 18.67], [-3.78, 6.52, 19.03], [-3.78, 0.68, 20.09], [-1.26, 8.49, 20.82], [-3.78, 3.72, 20.83], [-1.26, 5.44, 21.56], [-1.26, 1.75, 22.62], [-3.78, 7.78, 22.98], [-3.78, 4.09, 24.04], [-1.26, 5.81, 24.77], [-3.78, 1.04, 24.78], [-1.26, 8.78, 25.75], [-1.35, 2.88, 26.3], [-4.11, 6.31, 26.95], [-3.6, 0.26, 28.39], [-0.8, 8.58, 29.23], [-3.66, 3.46, 28.62], [-1.3, 5.58, 28.77], [-1.01, 2.27, 29.76], [-8.82, 7.79, 7.52], [-8.82, 4.0, 8.01], [-6.3, 5.95, 8.65], [-8.82, 1.11, 9.07], [-6.3, 9.01, 9.76], [-6.3, 3.03, 10.65], [-8.82, 6.54, 11.11], [-8.82, 0.69, 12.21], [-6.3, 8.49, 12.91], [-8.82, 3.72, 12.92], [-6.3, 5.44, 13.65], [-6.3, 1.75, 14.71], [-8.82, 7.78, 15.07], [-8.82, 4.09, 16.13], [-6.3, 5.81, 16.87], [-8.82, 1.04, 16.87], [-6.3, 8.85, 17.6], [-6.3, 3.01, 18.67], [-8.82, 6.52, 19.03], [-8.82, 0.68, 20.09], [-6.3, 8.49, 20.82], [-8.82, 3.72, 20.83], [-6.3, 5.44, 21.56], [-6.3, 1.75, 22.62], [-8.82, 7.78, 22.98], [-8.82, 4.09, 24.04], [-6.3, 5.81, 24.77], [-8.82, 1.04, 24.78], [-6.24, 8.91, 25.58], [-6.19, 3.05, 26.48], [-8.5, 6.48, 26.98], [-8.72, 0.74, 27.87], [-6.35, 8.23, 28.76], [-8.55, 3.94, 28.92], [-5.62, 5.34, 30.13], [-6.26, 1.77, 29.69], [-7.6, 7.67, 42.94], [-6.58, 1.0, 42.68], [-5.58, 8.62, 41.29], [-8.61, 0.04, 41.28], [-6.59, 1.0, 39.67], [-7.6, 7.67, 39.64], [-8.61, 0.04, 38.04], [-5.59, 8.62, 38.03], [-7.6, 7.7, 36.41], [-6.6, 1.0, 36.4], [-5.62, 8.62, 34.71], [-8.58, 0.08, 34.77], [-6.58, 1.03, 33.0], [-7.62, 7.72, 33.07], [-8.78, 9.54, 31.45], [-5.65, 8.59, 31.59], [-3.57, 0.04, 42.94], [-2.55, 2.9, 42.68], [-1.55, 0.99, 41.29], [-4.58, 1.95, 41.28], [-2.56, 2.9, 39.67], [-3.57, 0.04, 39.64], [-4.58, 1.95, 38.04], [-1.55, 1.0, 38.03], [-3.61, 0.06, 36.4], [-2.57, 2.9, 36.42], [-1.59, 1.04, 34.82], [-4.58, 1.94, 34.69], [-2.38, 2.89, 33.1], [-3.62, 9.46, 33.2], [-4.08, 1.93, 31.53], [-1.62, 0.51, 31.74], [-5.59, 3.85, 42.94], [-4.57, 6.72, 42.68], [-3.57, 4.81, 41.29], [-6.59, 5.76, 41.28], [-4.58, 6.72, 39.67], [-5.58, 3.86, 39.64], [-6.59, 5.76, 38.04], [-3.57, 4.81, 38.03], [-5.58, 3.82, 36.39], [-4.6, 6.71, 36.43], [-3.61, 4.78, 34.75], [-6.58, 5.76, 34.81], [-4.71, 6.59, 33.01], [-5.54, 3.83, 33.05], [-8.18, 6.57, 30.5], [-3.09, 4.75, 31.54], [-1.55, 5.76, 42.94], [-0.54, 8.62, 42.68], [-9.62, 6.71, 41.29], [-2.56, 7.67, 41.28], [-0.54, 8.62, 39.67], [-1.55, 5.76, 39.64], [-2.56, 7.67, 38.04], [-9.62, 6.72, 38.03], [-1.56, 5.75, 36.42], [-0.54, 8.64, 36.45], [-9.59, 6.73, 34.83], [-2.64, 7.65, 34.87], [-0.59, 8.65, 33.39], [-1.6, 5.8, 33.35], [-2.79, 7.56, 31.29], [-0.09, 7.02, 31.6], [-9.62, 1.95, 42.94], [-8.6, 4.81, 42.68], [-7.6, 2.9, 41.29], [-0.54, 3.85, 41.28], [-8.61, 4.81, 39.67], [-9.62, 1.95, 39.64], [-0.55, 3.86, 38.04], [-7.6, 2.9, 38.03], [-9.6, 1.95, 36.39], [-8.58, 4.81, 36.43], [-7.55, 2.92, 34.71], [-0.51, 3.86, 34.81], [-8.46, 5.0, 33.1], [-9.62, 1.98, 33.15], [-0.26, 4.31, 31.58], [-7.8, 3.05, 31.72]], "largest_force_eV_per_A": 0.061}, "notes_on_the_results": {"warnings": ["The Fermi level has reached r²SCAN's own conduction band, whose carriers hold it back, so the barriers are less sure. The edges are read just behind the relaxed atoms.", "The joined cell has rearranged, moving an atom of Ti in TiW by 2.0 Å, and another search could end elsewhere."]}, "run_times": ["structure search with the learned potential PET-MAD and D3 (152 atoms): 360 s on 16 vCPUs (AMD EPYC).", "r²SCAN+rVV10 potentials and edges of a bulk crystal in our DFT code (12 atoms): 7 s on 16 vCPUs (AMD EPYC).", "HSE06 band edges of a bulk crystal in our DFT code (12 atoms): 13 s on 16 vCPUs (AMD EPYC).", "r²SCAN+rVV10 relaxation of a slab in our DFT code, 3 runs (72 to 152 atoms): 50 to 631 s each on 16 vCPUs (AMD EPYC).", "r²SCAN+rVV10 single point of a slab in our DFT code (152 atoms): 349 s on 60 vCPUs (Intel Xeon).", "r²SCAN+rVV10 single point of a slab in our DFT code, 2 runs (72 to 80 atoms): 115 to 127 s each on 16 vCPUs (AMD EPYC, Intel Xeon)."]}